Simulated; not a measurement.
{"formula": "Ba3MgIrO6", "space_group": "R-3c", "property": "effective masses", "method": {"name": "r²SCAN without spin–orbit coupling or phonons, as the bare bands' conductivity masses, averaged over each edge's carriers at 300 K", "program": "The DFT code and BoltzTraP2 26.3.1", "known_error": "We have no test on magnets or on bands as narrow as its electrons', whose masses depend strongly on the functional, and whose real carriers often hop as small polarons."}, "notes": ["A carrier's mass is the harmonic mean over directions.", "The distance to the next band is the least at one k-point, among the states within 0.1 eV of the edge.", "The masses are averaged over magnetic domains.", "A density-of-states mass is that of one band with both spins which would hold as many carriers.", "Spin–orbit coupling on its heavy atoms can change the masses markedly.", "The moments are held in their order, which a real crystal may have lost at 300 K. Another order, even of nearly the same energy, can halve or double a heavy mass.", "Coordinates of k are in the reciprocal axes of the conventional cell.", "The remaining notes are on the crystal's structure and ground state.", "The ground state's two gaps alone don't show whether spin–orbit coupling has inverted the bands.", "The magnetic orders were compared without spin–orbit coupling, which is strong on Ir, and can change which is lowest.", "r²SCAN can choose the wrong magnetic order, or give one to a crystal that really has none."], "caution": "Some of these results are doubtful; see the notes after them.", "structure": {"cell": {"a": 10.167, "c": 11.336}, "sites": [["Ba", "18e", 0.3632, 0, 0.25], ["Mg", "6a", 0, 0, 0.25], ["Ir", "6b", 0, 0, 0], ["O", "36f", 0.0172, 0.1615, 0.3845]], "relaxed_in": "r²SCAN", "starting_structure": "a guess, made by putting other elements into another crystal's structure, and relaxing or resizing it with learned potentials"}, "values": {"electron_mass_mₑ": 5.4, "electron_masses_by_direction_mₑ": {"in the ab plane": 14, "along c": 2.5}, "electron_density_of_states_mass_mₑ": 6.6, "effective_density_of_conduction_states_at_300_K_per_cm3": 4.2e+20, "conduction_bottom_at": "near k = (0.28, 0, 0.53)", "distance_to_the_next_conduction_band_of_its_spin_eV": 0.0, "distance_to_the_conduction_bottom_of_the_other_spin_eV": 2.68, "hole_mass_mₑ": 2.8, "hole_masses_by_direction_mₑ": {"in the ab plane": 5.4, "along c": 1.4}, "hole_density_of_states_mass_mₑ": 2.2, "effective_density_of_valence_states_at_300_K_per_cm3": 8.1e+19, "valence_top_at": "zone-boundary point k = (0.5, 0.5, 0)", "distance_to_the_next_valence_band_of_its_spin_eV": 0.12, "distance_to_the_valence_top_of_the_other_spin_eV": 0.21}, "ground_state": {"method": "r²SCAN", "program": "dft", "energy_above_hull_meV_per_atom": 0, "magnetic_order": "ferromagnetic"}, "notes_on_the_results": {"notes": ["The gap of these bands, 0.20 eV, is well under HSE06's, 1.46, but HSE06 can overstate the gaps of such compounds, so either may be the nearer.", "The real crystal may be a metal, without these band edges.", "The remaining notes are on the crystal's structure and ground state.", "A distortion to a lower symmetry strains the crystal by up to 0.9% and shifts atoms by up to 0.05 Å, which is averaged out in the structure that is given.", "Without a U, the gap in r²SCAN of a compound with moments on an open d shell can be several times too narrow."]}, "run_times": {"this_property": ["r²SCAN single point with band energies, 6 runs (22 atoms, 120 k-points, spin-polarised): from 20 s (bands at 1 k-point) to 94 s (bands at 320 k-points) on 16 vCPUs (AMD EPYC), summing to 6.1 min.", "BoltzTraP2, band interpolation and Boltzmann transport (22 atoms, 9 bands, 557 irreducible k-points): 7 s on 4 vCPUs (AMD EPYC).", "Together these used 98 vCPU-minutes."]}}